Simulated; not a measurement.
{"formula": "Y3Cu4In7", "space_group": "C2/m", "property": "plasma frequency and Fermi velocity", "method": {"name": "r²SCAN", "program": "The DFT code and BoltzTraP2 26.3.1", "known_error": "In our tests on 28 metals, its plasma frequencies missed the measured ones by 13% in the median and were mostly too high, most of all in the magnets Fe and FeSn, at 1.7 and 2.6 times the measured."}, "notes": ["BoltzTraP2 interpolated the bands from 1412 irreducible k-points. The sums over the Fermi surface are at 300 K, without spin–orbit coupling. The plasma frequency is Drude's, unscreened. All electrons are taken to have one mean free path λ, which isn't calculated. Correlations that make electrons heavier are left out."], "structure": {"cell": {"a": 16.519, "b": 4.431, "c": 10.25, "beta": 128.31}, "sites": [["Y", "2a", 0, 0, 0], ["Y", "4i", 0.3061, 0, 0.3212], ["Cu", "4i", 0.3456, 0, 0.7044], ["Cu", "4i", 0.5021, 0, 0.3022], ["In", "2c", 0, 0, 0.5], ["In", "4i", 0.1399, 0, 0.858], ["In", "4i", 0.1427, 0, 0.4111], ["In", "4i", 0.3515, 0, 0.9595]], "relaxed_in": "r²SCAN", "starting_structure": "a guess, made by putting other elements into another crystal's structure, and relaxing or resizing it with learned potentials"}, "values": {"plasma_frequency_eV": 3.42, "rms_fermi_velocity_1e5_m_per_s": 5.59, "resistivity_times_mean_free_path_1e-16_ohm_m2": 25.4, "lowest_plasma_frequency_eV": 2.97, "highest_plasma_frequency_eV": 4.0, "resistivity_times_mean_free_path_along_best_axis_1e-16_ohm_m2": 19.2, "resistivity_times_mean_free_path_along_worst_axis_1e-16_ohm_m2": 31.3}, "ground_state": {"method": "r²SCAN", "program": "dft", "energy_above_hull_meV_per_atom": 68, "magnetic_order": "none"}, "notes_on_the_results": {"notes": ["The plasma frequency is 4.00 eV along b, 3.19 at 9° from [10−1] and 2.97 at 23° from [101], with a root mean square of 3.42. On their own k-mesh, these sums have 0.30 states per eV and atom at the Fermi level.", "The resistivity times λ is 19.2 × 10⁻¹⁶ Ω m² along b, 29.4 at 11° from a and 31.3 at 11° from the normal to the ab plane, with a harmonic mean of 25.4."]}, "run_times": {"this_property": ["r²SCAN single point with band energies, 8 runs (14 atoms, 160 k-points): from 14 s (bands at 184 k-points) to 94 s (bands at 320 k-points) on 16 vCPUs, summing to 7.0 min.", "BoltzTraP2, band interpolation and Boltzmann transport, 4 runs (14 atoms, 8 bands): from 4 s (85 irreducible k-points) to 14 s (1,412 irreducible k-points) on 4 vCPUs (AMD EPYC), summing to 29 s.", "Together these used 1.9 vCPU-hours."]}}